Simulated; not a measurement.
{"material": "NbPd3", "structure_type": "space group I4/mmm", "space_group": "I4/mmm (139)", "method": "Plane-wave PAW DFT, on a perfect, fully ordered crystal. r²SCAN, PBEsol and RPBE each relaxed it at 0 K within its space group, and searched its primitive cell for a lower electronic or magnetic state. Each keeps its own lattice. The main method is r²SCAN, whose lattice and moments any further method takes, with no such search. Spin–orbit coupling is left out unless it's named. The values are thermal means at 295 K over the interpolated bands' Fermi surface, of both spins. ρλ is the resistivity times the mean free path if every state has the same path, and at equal specularity and reflection a lower one usually means that walls and grain boundaries cost less. Its mean is that of the mean conductivity. The ballistic conductance is per area of the named plane. Sheets are counted in the double-zone scheme where the space group sticks bands together. These values have no lab check of their own.", "conventional_cell_by_method": {"r²SCAN": {"a_A": 3.9014, "c_A": 8.0256}, "PBEsol": {"a_A": 3.8777, "c_A": 7.9644}, "RPBE": {"a_A": 3.9582, "c_A": 8.135}}, "primitive_cell_in_r²SCAN": {"vectors_A": [[-1.9507, 1.9507, 4.0128], [1.9507, -1.9507, 4.0128], [1.9507, 1.9507, -4.0128]], "fractional_sites": [["Nb", 0.0, 0.0, 0.0], ["Pd", 0.5, 0.5, 0.0], ["Pd", 0.75, 0.25, 0.5], ["Pd", 0.25, 0.75, 0.5]]}, "by_method": {"r²SCAN": {"rho_lambda_1e-16_ohm_m2": {"along a": 11.6, "along c": 19.6, "mean": 13.4}, "ballistic_conductance_1e15_S_m2": {"(001)": 0.452, "(100)": 0.591, "(110)": 0.634, "(101)": 0.563, "(111)": 0.614, "mean over all planes": 0.559}, "area_of_both_spins_per_A2": 22.8, "mean_speed_1e5_m_s": 5.59, "states_per_eV_and_atom": 0.455}, "PBEsol": {"rho_lambda_1e-16_ohm_m2": {"along a": 11.6, "along c": 18.3, "mean": 13.2}, "ballistic_conductance_1e15_S_m2": {"(001)": 0.475, "(100)": 0.596, "(110)": 0.636, "(101)": 0.57, "(111)": 0.618, "mean over all planes": 0.568}, "area_of_both_spins_per_A2": 23.2, "mean_speed_1e5_m_s": 5.37, "states_per_eV_and_atom": 0.467}, "RPBE": {"rho_lambda_1e-16_ohm_m2": {"along a": 11.6, "along c": 20.4, "mean": 13.6}, "ballistic_conductance_1e15_S_m2": {"(001)": 0.441, "(100)": 0.587, "(110)": 0.628, "(101)": 0.558, "(111)": 0.608, "mean over all planes": 0.552}, "area_of_both_spins_per_A2": 22.5, "mean_speed_1e5_m_s": 5.12, "states_per_eV_and_atom": 0.516}, "r²SCAN with spin–orbit coupling": {"rho_lambda_1e-16_ohm_m2": {"along a": 11.7, "along c": 19.6, "mean": 13.5}, "ballistic_conductance_1e15_S_m2": {"(001)": 0.451, "(100)": 0.586, "(110)": 0.628, "(101)": 0.559, "(111)": 0.609, "mean over all planes": 0.556}, "area_of_both_spins_per_A2": 22.6, "mean_speed_1e5_m_s": 5.58, "states_per_eV_and_atom": 0.452}, "LAK": {"rho_lambda_1e-16_ohm_m2": {"along a": 11.3, "along c": 20.6, "mean": 13.3}, "ballistic_conductance_1e15_S_m2": {"(001)": 0.441, "(100)": 0.599, "(110)": 0.645, "(101)": 0.57, "(111)": 0.623, "mean over all planes": 0.563}, "area_of_both_spins_per_A2": 23.0, "mean_speed_1e5_m_s": 5.65, "states_per_eV_and_atom": 0.456}, "TASK": {"rho_lambda_1e-16_ohm_m2": {"along a": 11.1, "along c": 20.7, "mean": 13.2}, "ballistic_conductance_1e15_S_m2": {"(001)": 0.442, "(100)": 0.608, "(110)": 0.654, "(101)": 0.577, "(111)": 0.632, "mean over all planes": 0.57}, "area_of_both_spins_per_A2": 23.2, "mean_speed_1e5_m_s": 5.88, "states_per_eV_and_atom": 0.446}, "HSE06": {"rho_lambda_1e-16_ohm_m2": {"along a": 12.6, "along c": 22.1, "mean": 14.7}, "ballistic_conductance_1e15_S_m2": {"(001)": 0.403, "(100)": 0.537, "(110)": 0.583, "(101)": 0.513, "(111)": 0.564, "mean over all planes": 0.51}, "area_of_both_spins_per_A2": 20.8, "mean_speed_1e5_m_s": 6.89, "states_per_eV_and_atom": 0.319}}, "mean_rho_lambda": {"range_across_methods_as_percent_of_their_mean": 11.0, "over_copper's_in_the_same_functional": {"r²SCAN": 2.04, "PBEsol": 2.02, "RPBE": 1.96, "r²SCAN with spin–orbit coupling": 2.05, "LAK": 2.02, "TASK": 2.0, "HSE06": 2.23}}, "sheets_in_r²SCAN_at_0_K_with_at_least_1_percent_of_the_area": [{"copies": 1, "form": "open", "percent_of_the_area": 79.0, "mean_speed_1e5_m_s": 5.4}, {"copies": 1, "form": "closed, around holes", "percent_of_the_area": 8.4, "mean_speed_1e5_m_s": 9.26}, {"copies": 4, "form": "closed, around electrons", "percent_of_the_area": 8.6, "mean_speed_1e5_m_s": 2.3}, {"copies": 2, "form": "closed, around holes", "percent_of_the_area": 3.9, "mean_speed_1e5_m_s": 8.51}], "percent_of_the_projected_states_within_0.1_eV_of_the_Fermi_level_in_r²SCAN": {"Nb s": 4, "Nb p": 2, "Nb d": 56, "Pd s": 5, "Pd p": 6, "Pd d": 28}, "run_times": ["r²SCAN relaxation of the crystal, with a search for lower electronic states, in the DFT code (4 atoms): 391 s on 32 vCPUs (AMD EPYC 9755).", "PBEsol relaxation of the crystal, with a search for lower electronic states, in the DFT code (4 atoms): 197 s on 32 vCPUs (Intel Xeon).", "RPBE relaxation of the crystal, with a search for lower electronic states, in the DFT code (4 atoms): 144 s on 32 vCPUs (Intel Xeon).", "r²SCAN Fermi surface, in the DFT code (4 atoms): 24 s on 16 vCPUs (Intel Xeon 6975P-C).", "PBEsol Fermi surface, in the DFT code (4 atoms): 11 s on 16 vCPUs (AMD EPYC).", "RPBE Fermi surface, in the DFT code (4 atoms): 30 s on 16 vCPUs (Intel Xeon).", "r²SCAN with spin–orbit coupling Fermi surface, in the DFT code (4 atoms): 109 s on 16 vCPUs (Intel Xeon).", "LAK Fermi surface, in the DFT code (4 atoms): 10 s on 16 vCPUs (AMD EPYC 9R45).", "TASK Fermi surface, in the DFT code (4 atoms): 31 s on 16 vCPUs (Intel Xeon).", "HSE06 Fermi surface, in the DFT code (4 atoms): 62 s on 16 vCPUs (Intel Xeon 6975P-C)."]}